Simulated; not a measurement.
{"film": "amorphous InGaZnO₄ (cooled at 3 K/ps)", "defect": "one H in an oxygen vacancy", "series": "Single H atoms in oxygen vacancies in amorphous InGaZnO₄ (cooled at 3 K/ps), from site to site", "method": "Plane-wave PAW DFT in our DFT code, at the one k-point (¼, ¼, ¼) and at the film's own fixed lattice. r²SCAN found the structures, with the middle of a smooth cutoff at 330 eV in the searches and then at 540 eV. HSE06, DD-PBE0 and HISS are single points at those structures, at 510 eV. DD-PBE0 has 1/ε∞ = 0.275 of exact exchange, by the film's calculated ε∞, and HISS is a double range-separated hybrid. An even number of electrons was relaxed without spin, and then tested for a lower magnetic state in r²SCAN, but in the hybrids only at saddles with a narrow gap. \"HSE06, relaxed\" is no single point, but has each structure converged again in HSE06. At each charge DFT relaxed starting structures about the site, and for a full shell that stayed there a learned potential proposed more. The lowest form at the site was taken, which needn't be the lowest in the cell. Where hops were searched, it then settled, step by step, into any lower minimum that it reaches with its electrons kept, either over less than 0.2 eV or, if that minimum is no hop away, by a way no higher than its lowest hop. Values are for the settled form unless they say otherwise. Only forms with the H on metal were searched, and a hydroxyl beside trapped electrons may lie lower. Further electrons count as the defect's if a metal within 4.2 Å of the H has a good share of them, so their trap may be a new bond beside it. Some starts at −1 moved metals or an O by 1 to 3 Å to make room for one, and how fast such a form arises is unknown. The learned potential followed up only the first round of those starts, and only where that gave a new or lower form. A hop moves an O or H by over 1.5 Å to another site, or changes what an H is bonded to. It keeps any trapped electrons at every minimum and saddle on its way, and in r²SCAN has a barrier back of at least 0.15 eV. Its barrier is r²SCAN's highest saddle over the start, with no zero-point energy or correction for images. Where it has several, those within 0.1 eV of that one were tested too, and some lower ones, as where its prefactor is large. Its rate adds the waiting time over any of them that lengthens the wait by a quarter or more in some method. An untested one may still be the slowest. A rate is along that one way, and counts no time in any minimum but the start. A hop's end may fall further. A single hop may be undone, so these aren't the activation energies of diffusion. Climbing-image nudged elastic bands (NEBs) ran towards the likeliest neighbouring minima. A saddle was sought at each hump, and any that converged was relaxed down both sides, until saddles, or NEBs with no hump, joined the two ends, or a few rounds had run. The lowest hops found are given, with each sort of end in turn. Rates are from harmonic transition-state theory with quantum modes and no thermal expansion, times Skodje and Truhlar's tunnelling factor for a parabolic barrier. A prefactor is one saddle's rate divided by exp(−barrier/kT), so it includes the zero-point energy, which the barrier leaves out. Every method's rate has r²SCAN's prefactor, in which any other mode within 15 cm⁻¹ of zero counts as 15. The modes are the whole cell's, at the lower cutoff. Structures and charges are r²SCAN's. In, Ga and Zn count as bonded to O within 2.65, 2.35 and 2.5 Å, and to H within 2.45, 2.2 and 2.25. A bond to O is broken or made if it passes that by 0.15 Å on both sides. Coordinates are in Å from the O, the vacant site, the H or the middle of two H.", "film's_making": "The film is modelled by 8 cubic, periodic and stoichiometric cells of 168 atoms, with no surface and no hydrogen of their own. A learned potential cooled each from a melt, at 3 K/ps from 1,900 to 700 K, at no pressure. r²SCAN relaxed the cells to zero pressure, though a cube keeps a shear stress of about 1 GPa, and aged them: it put a vacancy (neutral, and +2) or a proton at each O, or a hydride beside each metal atom, relaxed, undid that and relaxed again, and kept any form that was over 0.04 eV lower with no O–O or metal–metal bond. A wider search can still find lower ones. A sputtered or ALD film isn't made so, and its structure may differ.", "known_errors": "At 34 sites r²SCAN's search was repeated with twice the effort and another seed. Of their 50 lowest barriers, 37 stayed within 0.05 eV. The rest moved by a median of 24%, and three several-fold, mostly as the defect began in another form. At the full cutoff and with opposite finite differences, 12 hops' r²SCAN prefactors moved by 0.08 of a decade (root mean square; 20%), but the harmonic approximation itself wasn't tested. Converged again in cells eight times as large, in r²SCAN at the lower cutoff, 61 barriers moved by 0.10 eV (root mean square; 12% of their mean), and most where the defect rearranges the film widely. Nine more had saddles whose filled level lay over r²SCAN's conduction edge or within 0.3 eV of it, and at least four of those ionised. Even with their electrons kept at the defect, the nine fell by 25% on average (17% in HSE06 at those structures), and two by over 75%. At the same structures, 31 r²SCAN barriers differed in VASP by 0.05 eV (root mean square; 6%). Against the RPA at the same structures, 36 barriers of defects with H were on average 12% lower in r²SCAN, and 7 to 8% in HSE06 and DD-PBE0, while HISS's scattered by 12%. For 24 of bare vacancies, the root mean square difference was 5% in HSE06 and DD-PBE0, 10% in r²SCAN and 14% in HISS.", "lab_check": "We found no measured barrier or rate that is known to be this defect's, so these values are unchecked. Models of films' anneals and transistors' drift that were built on like calculations have missed their tests against measurements.", "cell": {"atoms": "In24 Ga24 Zn24 O96", "side_Å": 12.9, "film's_density_g/cm³": 5.88}, "site": "cell 6, site 91 (InGaZn), an O that was chosen at random, apart from its cell's others", "charges": [{"charge": "+1", "start": {"vacant_O_site_in_the_perfect_film": {"its_metals_(and_how_many_O_each_has)": "Ga at 1.88 Å (5 O), Zn at 1.90 Å (4 O), In at 2.05 Å (5 O)", "Bader_charge_e": -1.29, "electron's_potential_energy_over_the_mean_at_O_eV": 0.09}, "hydrogen_is": "H on metal", "hydrogen": [{"nearest_O_Å": 2.876, "its_metals": "Zn at 1.74 Å (3 O), In at 1.88 Å (4 O)", "Bader_charge_e": -0.41}]}, "search": "36 relaxations at neighbouring places, 25 NEBs and 29 saddles", "hops": [{"hop": "from H on metal to a hydroxyl", "saddles_on_the_way": 1, "H_moves_Å": [2.09], "film's_change": {"furthest_move": "In by 0.61 Å", "move_over_0.5_Å": "2 In, 1 Zn and 1 O", "bonds_broken": "3 In–O", "bonds_made": "2 In–O, 1 Ga–O and 1 Zn–O"}, "saddle": {"its_unstable_mode_moves_most": "H", "hydrogen": [{"nearest_O_Å": 1.482, "its_metals": "Zn at 1.94 Å (3 O), In at 2.12 Å (4 O)", "Bader_charge_e": -0.08}], "atoms_within_3.5_Å_of_the_moving_H_xyz": "H 0.00 0.00 0.00; O 0.17 -1.45 0.27; Zn 0.77 0.70 -1.64; In -0.31 1.59 1.36; Ga 1.73 -1.08 1.31; O 0.39 -0.27 2.68; In 1.17 -2.58 -1.20; O 1.71 -1.03 -2.48; O 2.56 1.31 -1.48; O -2.40 1.07 1.93; O 2.93 -1.58 -0.13; O 2.86 0.27 1.83", "imaginary_wavenumber_cm⁻¹": 1236}, "end": {"hydrogen_is": "a hydroxyl", "hydrogen": [{"nearest_O_Å": 0.972, "next_O_Å": 2.73, "between_those_O_Å": 2.74, "nearest_O's_metals": "Ga at 2.08 Å (5 O), In at 2.17 Å (5 O)", "Bader_charge_e": 0.55}], "trapped_electrons": {"of_the_highest_filled_level": "In with 4 O has 24% (and gains 0.72 e), Zn with 3 O has 19% (and gains 0.41 e)", "closest_of_those_metals": "In–Zn at 2.97 Å, against 3.76 in the perfect film"}}, "end_over_the_start_eV": {"r²SCAN": 0.0, "HSE06": -0.02, "DD-PBE0": 0.02, "HISS": 0.21, "HSE06, relaxed": -0.04}, "barrier_eV": {"r²SCAN": 1.08, "HSE06": 1.17, "DD-PBE0": 1.21, "HISS": 1.44, "HSE06, relaxed": 1.16}, "barrier's_range_across_methods": {"eV": 0.35, "percent_of_their_mean": 29}, "zero-point_change_eV": -0.09, "rates": {"100 °C": {"prefactor_THz": 6100.0, "log10_of_the_rate_per_second": {"r²SCAN": 1.1, "HSE06": 0.0, "DD-PBE0": -0.6, "HISS": -3.7, "HSE06, relaxed": 0.1}, "range_in_decades": 4.8, "H's_rate_over_D's": 3.4}, "250 °C": {"prefactor_THz": 2200.0, "log10_of_the_rate_per_second": {"r²SCAN": 4.9, "HSE06": 4.1, "DD-PBE0": 3.6, "HISS": 1.5, "HSE06, relaxed": 4.1}, "range_in_decades": 3.4, "H's_rate_over_D's": 2.1}, "400 °C": {"prefactor_THz": 1500.0, "log10_of_the_rate_per_second": {"r²SCAN": 7.0, "HSE06": 6.4, "DD-PBE0": 6.1, "HISS": 4.4, "HSE06, relaxed": 6.5}, "range_in_decades": 2.7, "H's_rate_over_D's": 1.8}}, "notes": ["Its prefactor is unusually large, as the modes are much softer at the saddle. The harmonic rate may be too high."]}, {"hop": "from H on metal to a hydroxyl", "saddles_on_the_way": 2, "H_moves_Å": [2.01], "film's_change": {"furthest_move": "O by 0.81 Å", "move_over_0.5_Å": "1 O", "bonds_broken": "1 Zn–O", "bonds_made": "1 Ga–O and 1 Zn–O"}, "saddle": {"its_unstable_mode_moves_most": "H", "hydrogen": [{"nearest_O_Å": 1.439, "next_O_Å": 2.78, "between_those_O_Å": 2.78, "nearest_O's_metals": "Ga at 1.87 Å (4 O), Zn at 1.94 Å (4 O), In at 2.35 Å (5 O)", "its_metals": "In at 2.00 Å (4 O), Zn at 2.18 Å (3 O)", "Bader_charge_e": -0.02}], "atoms_within_3.5_Å_of_the_moving_H_xyz": "H 0.00 0.00 0.00; O -1.19 0.78 -0.22; In 0.59 -0.24 1.90; Zn 1.58 -0.94 -1.17; Zn -2.30 -0.41 -1.25; O 0.11 2.00 1.92; Ga -0.98 2.50 -0.93; O -1.49 -0.71 2.42; O 2.52 1.92 0.18; O 0.86 -0.69 -2.98; In -2.85 0.66 1.44; O -1.60 -2.01 -2.06", "imaginary_wavenumber_cm⁻¹": 1295}, "end": {"hydrogen_is": "a hydroxyl", "hydrogen": [{"nearest_O_Å": 0.984, "next_O_Å": 2.49, "between_those_O_Å": 2.8, "nearest_O's_metals": "Ga at 1.91 Å (4 O), Zn at 1.98 Å (4 O), In at 2.47 Å (5 O)", "Bader_charge_e": 0.54}], "trapped_electrons": {"of_the_highest_filled_level": "In with 4 O has 24% (and gains 0.80 e), Zn with 3 O has 15% (and gains 0.30 e)", "closest_of_those_metals": "In–Zn at 3.14 Å, against 3.76 in the perfect film"}}, "end_over_the_start_eV": {"r²SCAN": 0.57, "HSE06": 0.48, "DD-PBE0": 0.52, "HISS": 0.71, "HSE06, relaxed": 0.49}, "barrier_eV": {"r²SCAN": 1.27, "HSE06": 1.3, "DD-PBE0": 1.34, "HISS": 1.57, "HSE06, relaxed": 1.3}, "barrier's_range_across_methods": {"eV": 0.3, "percent_of_their_mean": 22}, "zero-point_change_eV": -0.09, "rates": {"100 °C": {"prefactor_THz": 2800.0, "log10_of_the_rate_per_second": {"r²SCAN": -1.8, "HSE06": -2.1, "DD-PBE0": -2.7, "HISS": -5.8, "HSE06, relaxed": -2.2}, "range_in_decades": 4.0, "H's_rate_over_D's": 3.7}, "250 °C": {"prefactor_THz": 840.0, "log10_of_the_rate_per_second": {"r²SCAN": 2.6, "HSE06": 2.4, "DD-PBE0": 2.0, "HISS": -0.2, "HSE06, relaxed": 2.4}, "range_in_decades": 2.9, "H's_rate_over_D's": 2.1}, "400 °C": {"prefactor_THz": 550.0, "log10_of_the_rate_per_second": {"r²SCAN": 5.2, "HSE06": 5.0, "DD-PBE0": 4.7, "HISS": 3.0, "HSE06, relaxed": 5.0}, "range_in_decades": 2.2, "H's_rate_over_D's": 1.8}}}, {"hop": "H moves among the metals", "saddles_on_the_way": 1, "H_moves_Å": [3.4], "film's_change": {"furthest_move": "O by 0.71 Å", "move_over_0.5_Å": "2 O and 1 In", "bonds_broken": "1 In–O", "bonds_made": "2 In–O and 2 Ga–O"}, "saddle": {"its_unstable_mode_moves_most": "H", "hydrogen": [{"nearest_O_Å": 2.517, "its_metals": "Zn at 1.77 Å (3 O), Zn at 1.82 Å (4 O)", "Bader_charge_e": -0.46}], "atoms_within_3.5_Å_of_the_moving_H_xyz": "H 0.00 0.00 0.00; Zn -0.02 -1.75 -0.26; Zn 0.31 1.75 -0.37; Ga 2.02 -0.39 1.40; O 0.12 1.18 -2.22; O 0.71 0.40 2.44; O 1.43 -2.02 0.85; O -1.35 2.21 0.84; O -1.08 -1.91 -1.79; Ga -0.57 1.73 2.50; Ga -2.90 1.20 0.43; O 1.80 2.55 0.66; O 3.29 0.17 0.17; Ga -1.63 1.19 -2.70; O -3.20 -0.44 1.24; O -2.93 1.19 -1.40", "imaginary_wavenumber_cm⁻¹": 60}, "end": {"hydrogen_is": "H on metal", "hydrogen": [{"nearest_O_Å": 2.46, "its_metals": "Ga at 1.69 Å (4 O), Zn at 1.71 Å (4 O)", "Bader_charge_e": -0.47}]}, "end_over_the_start_eV": {"r²SCAN": 1.41, "HSE06": 1.5, "DD-PBE0": 1.52, "HISS": 1.63, "HSE06, relaxed": 1.48}, "barrier_eV": {"r²SCAN": 1.75, "HSE06": 1.8, "DD-PBE0": 1.81, "HISS": 1.88, "HSE06, relaxed": 1.81}, "barrier's_range_across_methods": {"eV": 0.13, "percent_of_their_mean": 7}, "zero-point_change_eV": -0.02, "rates": {"100 °C": {"prefactor_THz": 95.0, "log10_of_the_rate_per_second": {"r²SCAN": -9.7, "HSE06": -10.4, "DD-PBE0": -10.5, "HISS": -11.4, "HSE06, relaxed": -10.5}, "range_in_decades": 1.7, "H's_rate_over_D's": 1.0}, "250 °C": {"prefactor_THz": 95.0, "log10_of_the_rate_per_second": {"r²SCAN": -2.9, "HSE06": -3.4, "DD-PBE0": -3.5, "HISS": -4.1, "HSE06, relaxed": -3.5}, "range_in_decades": 1.2, "H's_rate_over_D's": 1.0}, "400 °C": {"prefactor_THz": 95.0, "log10_of_the_rate_per_second": {"r²SCAN": 0.9, "HSE06": 0.5, "DD-PBE0": 0.4, "HISS": -0.1, "HSE06, relaxed": 0.4}, "range_in_decades": 0.9, "H's_rate_over_D's": 1.0}}}]}], "note_on_the_runs": "A run of rough relaxations has up to four, with the time of all and the steps of the longest.", "run_times": ["rough r²SCAN relaxations of a search, in our DFT code, 9 runs (168 atoms): 383 to 518 s each on 8 vCPUs (AMD EPYC).", "rough r²SCAN bands, with their saddles and descents, in our DFT code, 25 runs (168 atoms): 131 to 1,596 s each on 8 vCPUs (AMD EPYC).", "r²SCAN saddle search and single point, in our DFT code, 3 runs (168 atoms): 244 to 277 s each on 8 vCPUs (AMD EPYC).", "single points in HSE06, DD-PBE0, HISS, with the search for lower states, in our DFT code, 6 runs (168 atoms): 39 to 90 s each on one H200.", "HSE06 saddle search and single point, in our DFT code, 3 runs (168 atoms): 27 to 28 s each on one H200.", "r²SCAN relaxation and single point, in our DFT code, 3 runs (168 atoms): 193 to 316 s each on 8 vCPUs (AMD EPYC).", "HSE06 relaxation and single point, in our DFT code, 3 runs (168 atoms): 25 to 30 s each on one H200.", "the whole cell's rough r²SCAN force constants, by finite differences, in our DFT code, 4 runs (168 atoms): 160 to 168 s each on one H200."]}